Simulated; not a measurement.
{"film": "amorphous In–Ga–Zn oxide (In:Ga:Zn = 4:1:1)", "defect": "an added N₂ molecule", "series": "N₂ molecules in amorphous In–Ga–Zn oxide (In:Ga:Zn = 4:1:1), from site to site", "method": "Plane-wave PAW DFT in our DFT code, at the one k-point (¼, ¼, ¼) and at the film's own fixed lattice. r²SCAN found the structures, with the middle of a smooth cutoff at 330 eV in the searches and then at 540 eV. HSE06, DD-PBE0 and HISS are single points at those structures, at 510 eV. DD-PBE0 has 1/ε∞ = 0.257 of exact exchange, by the film's calculated ε∞, and HISS is a double range-separated hybrid. An even number of electrons was relaxed without spin, and then tested for a lower magnetic state in r²SCAN, but not in the hybrids. \"HSE06, relaxed\" is no single point, but has each structure converged again in HSE06. At each charge DFT relaxed starting structures about the site. Where a first round of those gave a form of the wanted sort, with an even number of electrons, a learned potential proposed more. The lowest form of that sort was taken, which needn't be the lowest in the cell. Where hops were searched, it then settled, step by step, into any lower minimum that it reaches with its charge kept, either over less than 0.2 eV or, if that minimum is no hop away, by a way no higher than its lowest hop. The film wasn't annealed about it. Only whole, neutral N₂ was searched. The first starts lay within about 3.5 Å of the chosen O, and were followed wherever they relaxed to. No dispersion correction was added, which would lower a molecule's energy in the film. Its turning and rattling are treated as harmonic vibrations, which is crude in a wide void. A formation energy counts from the free molecule at rest. The edges are from a 2×2×2 mesh through Γ. Electrons that spread over more than a quarter of the atoms are the band's, and give no value. Atoms' charges and spins, lengths and harmonic wavenumbers are r²SCAN's, the last with all but the defect's own atoms held. A free energy adds the ideal gases, those atoms' modes and an O₂'s spin states, less the chosen O's three modes for each O of the film that those atoms include or replace, and no other change in the film's vibrations or edges. To see whether the glass itself had relaxed, each of r²SCAN's forms was undone and relaxed, which can miss a gain. A form one hop away wasn't, and may include one. It's the end of a hop that was recorded, and others may end lower. In, Ga and Zn count as bonded to O, F or N within 2.65, 2.35 and 2.5 Å, and to Cl within 0.35 more. Two anions are bonded within 2.1 Å, or 2.3 with Cl. A metal's count of O leaves out an added O₂. Its bond to O is broken or made if it passes that length by 0.15 Å on both sides. Coordinates are in Å from the middle of the defect's anions, or from the O that has most of a lone hole, as are a form's distances to the chosen site and to other forms. The film's change leaves out any atom that is added or taken out, with its bonds.", "film's_making": "The film is modelled by 7 cubic, periodic and stoichiometric cells of 174 atoms, with no surface and no hydrogen of their own. A learned potential cooled each from a melt, at 10 K/ps from 1,900 to 700 K, at no pressure. 1 more of this film's cells was dropped for beginning to crystallise. r²SCAN relaxed the cells to zero pressure, though a cube keeps a shear stress of about 1 GPa, and aged them: it put a vacancy (neutral, and +2) or a proton at each O, or a hydride beside each metal atom, relaxed, undid that and relaxed again, and kept any form that was over 0.04 eV lower with no O–O or metal–metal bond. A wider search can still find lower ones. A sputtered or ALD film isn't made so, and its structure may differ.", "known_errors": "At 30 sites of ten such defects in three compositions, r²SCAN's search was repeated with up to twice the starts and other random shakes. Of their 55 forms, 51 kept their energy within 0.05 eV. The other four differed by 0.3 to 0.5 eV (20 to 35% of r²SCAN's mean gap), two each way, so a search can miss a lower form. In cells four times as large, relaxed again in r²SCAN at the lower cutoff and with no new search, 55 formation energies moved by 0.13 eV, and 39 levels by 0.12 (root mean squares; both about 9% of that gap). Those of charged added O, of two holes and of two trapped electrons moved by up to 0.5. At the same structures, 16 r²SCAN levels differed in VASP by 0.04 eV, and 47 formation energies by 0.08 (root mean squares; 3 and 6% of that gap).", "lab_check": "No energy or level of this defect in an amorphous film was compared with a measurement, so those and their trends with composition are unchecked.", "cell": {"atoms": "In48 Ga12 Zn12 O102", "side_Å": 13.17, "film's_density_g/cm³": 6.37}, "site": "cell 6, site 121, an O that was chosen beside its cell's widest void", "cell's_gap_eV": {"r²SCAN": 1.11, "HSE06": 2.15, "DD-PBE0": 2.91, "HISS": 3.1, "HSE06, relaxed": 2.23}, "charges": [{"charge": "0", "starting_structures": "27", "it_is": "an N₂ molecule", "bonds": ["N–N at 1.094 Å"], "its_anions": [{"atom": "N", "its_metals_(and_how_many_O_each_has)": "In at 2.41 Å (4 O)", "Bader_charge_e": -0.12}, {"atom": "N", "its_metals_(and_how_many_O_each_has)": "none", "Bader_charge_e": 0.02}], "from_the_chosen_site_Å": 2.48, "film's_change": {"furthest_move": "O by 0.43 Å", "bonds_broken": "1 In–O"}, "atoms_within_3.5_Å_xyz": "N 0.03 -0.39 0.39; N -0.03 0.39 -0.39; O 1.16 -2.43 -0.61; O 2.27 1.64 -0.55; O 0.31 2.60 1.25; In 0.24 -1.86 2.28; O -2.34 0.64 -1.69; O -2.42 0.01 1.73; Zn -0.75 0.84 -2.83; In -1.26 1.57 2.34; O 0.95 -0.07 -3.05; Ga 2.29 0.90 -2.20; In -0.71 -3.20 -0.57; O 0.06 -0.09 3.32; Ga 1.10 3.14 -0.33; O 2.79 -0.41 1.83; O -1.51 -2.76 1.38; O 0.39 2.70 -2.13", "its_own_atoms'_wavenumbers_cm⁻¹": [2384, 256, 249, 224, 171, 147], "formation_energy_eV": {"r²SCAN": 0.75, "HSE06": 1.03, "DD-PBE0": 1.01, "HISS": 0.8, "HSE06, relaxed": 1.06}, "to_add_for_a_free_energy_eV": {"against": "1 bar of N₂", "100 °C": 0.62}}], "note_on_the_runs": "A run of rough relaxations has up to four, with the time of all and the steps of the longest.", "run_times": ["rough r²SCAN relaxations of a search, in our DFT code, 8 runs (174 to 176 atoms): 94 to 888 s each on 4 vCPUs (AMD EPYC).", "relaxations with a learned potential, and not DFT (176 atoms): 9 s on one shared H100.", "r²SCAN relaxation and single point, in our DFT code, 2 runs (174 to 176 atoms): 290 to 757 s each on 8 vCPUs (AMD EPYC, Intel Xeon).", "single points in HSE06, DD-PBE0, HISS, with the search for lower states, in our DFT code (176 atoms): 42 s on one H100.", "HSE06 relaxation and single point, in our DFT code (176 atoms): 24 s on one H100.", "r²SCAN force constants by finite differences, in our DFT code, 2 runs (174 to 176 atoms): 817 to 1,124 s each on 8 vCPUs (Intel Xeon).", "the molecule N₂ in each method, with its modes, in our DFT code (2 atoms): 248 s on 8 vCPUs (Intel Xeon).", "rough r²SCAN relaxations of a search, in our DFT code (174 atoms): 61 s on 8 vCPUs (AMD EPYC).", "single points in HSE06, DD-PBE0, HISS, with the search for lower states, in our DFT code (174 atoms): 40 s on one H200.", "HSE06 relaxation and single point, in our DFT code (174 atoms): 30 s on one H200.", "single points in r²SCAN, HSE06, DD-PBE0, HISS, with the search for lower states, in our DFT code (174 atoms): 136 s on one H200.", "single points in HSE06, with the search for lower states, in our DFT code (174 atoms): 39 s on one H200."]}